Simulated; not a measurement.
{"series": "Ordered monolayers: R = pentafluorophenyl; bare Pt(111); 3.00 molecules per nm²", "what_changes": "the head", "about": "These values are gathered from the members' own records, and the series may have further members that aren't given here. A pair of members is compared in the methods that have both. The methods disagree on it if two put it in opposite orders, each by more than any stated margin, and it's otherwise too close to tell if one is within that margin. Signs are counted likewise. A percentage is null where the mean size is within the margin. Agreement between methods doesn't show that they're right.", "quantities": [{"quantity": "the energy of the equation, per molecule, in eV", "methods_and_checks": ["Plane-wave PAW DFT in VASP 6.6.1, at 0 K with no vibrations. rev-vdW-DF2 relaxed the structures, and r²SCAN+rVV10, optB88-vdW and BEEF-vdW are single points on those. These calculations missed our marks against measured monolayers, as their changes of work function are off by 69 to 87%, mostly too negative, and their energies are unchecked. A second, harder search of 55 random layers found a packing over 0.1 eV lower for 3 of them, by up to 0.3 eV (16%). It moved their changes of work function, which depend strongly on the packing, by about 0.14 eV (12%) on average, and by up to 1.6 eV."], "members": [{"member": "R–COOH → RCOO* + ½ H₂", "note": "A ring has leant over, and binds the metal through its own carbons, so its values are unlike an upright layer's, which in BEEF-vdW is often the lower.", "rev-vdW-DF2": -0.57, "r²SCAN+rVV10": -0.9, "optB88-vdW": -0.7, "BEEF-vdW": 0.18}, {"member": "R–PO(OH)₂ → RPO₃H* + ½ H₂", "rev-vdW-DF2": -1.04, "r²SCAN+rVV10": -1.29, "optB88-vdW": -1.27, "BEEF-vdW": -0.6}], "agreement": {"margin": 0.1, "all methods": {"on_each_member's_sign": {"agree": 1, "disagree": 1}, "on_each_pair's_order": {"agree": 1, "disagree": 0}}, "r²SCAN+rVV10 against rev-vdW-DF2": {"on_each_member's_sign": {"agree": 2, "disagree": 0}, "on_each_pair's_order": {"agree": 1, "disagree": 0}, "mean_difference": -0.29, "mean_absolute_difference_as_percent_of_the_mean_size": 36.0, "mean_absolute_difference_in_changes_between_members_as_percent_of_their_mean_size": 17.0}, "optB88-vdW against rev-vdW-DF2": {"on_each_member's_sign": {"agree": 2, "disagree": 0}, "on_each_pair's_order": {"agree": 1, "disagree": 0}, "mean_difference": -0.18, "mean_absolute_difference_as_percent_of_the_mean_size": 22.4, "mean_absolute_difference_in_changes_between_members_as_percent_of_their_mean_size": 21.3}, "BEEF-vdW against rev-vdW-DF2": {"on_each_member's_sign": {"agree": 1, "disagree": 1}, "on_each_pair's_order": {"agree": 1, "disagree": 0}, "mean_difference": 0.595, "mean_absolute_difference_as_percent_of_the_mean_size": 73.9, "mean_absolute_difference_in_changes_between_members_as_percent_of_their_mean_size": 66.0}}}, {"quantity": "the change of work function, in eV", "methods_and_checks": ["Plane-wave PAW DFT in VASP 6.6.1, at 0 K with no vibrations. rev-vdW-DF2 relaxed the structures, and r²SCAN+rVV10, optB88-vdW and BEEF-vdW are single points on those. These calculations missed our marks against measured monolayers, as their changes of work function are off by 69 to 87%, mostly too negative, and their energies are unchecked. A second, harder search of 55 random layers found a packing over 0.1 eV lower for 3 of them, by up to 0.3 eV (16%). It moved their changes of work function, which depend strongly on the packing, by about 0.14 eV (12%) on average, and by up to 1.6 eV."], "members": [{"member": "R–COOH → RCOO* + ½ H₂", "note": "A ring has leant over, and binds the metal through its own carbons, so its values are unlike an upright layer's, which in BEEF-vdW is often the lower.", "rev-vdW-DF2": 0.23, "r²SCAN+rVV10": 0.25, "optB88-vdW": 0.29, "BEEF-vdW": 0.45}, {"member": "R–PO(OH)₂ → RPO₃H* + ½ H₂", "rev-vdW-DF2": -0.37, "r²SCAN+rVV10": -0.37, "optB88-vdW": -0.33, "BEEF-vdW": -0.16}], "agreement": {"margin": 0.3, "all methods": {"on_each_member's_sign": {"agree": 0, "disagree": 0, "too_close_to_tell": 2}, "on_each_pair's_order": {"agree": 1, "disagree": 0}}, "r²SCAN+rVV10 against rev-vdW-DF2": {"on_each_member's_sign": {"agree": 1, "disagree": 0, "too_close_to_tell": 1}, "on_each_pair's_order": {"agree": 1, "disagree": 0}, "mean_difference": 0.01, "mean_absolute_difference_as_percent_of_the_mean_size": null, "mean_absolute_difference_in_changes_between_members_as_percent_of_their_mean_size": 3.3}, "optB88-vdW against rev-vdW-DF2": {"on_each_member's_sign": {"agree": 1, "disagree": 0, "too_close_to_tell": 1}, "on_each_pair's_order": {"agree": 1, "disagree": 0}, "mean_difference": 0.05, "mean_absolute_difference_as_percent_of_the_mean_size": null, "mean_absolute_difference_in_changes_between_members_as_percent_of_their_mean_size": 3.3}, "BEEF-vdW against rev-vdW-DF2": {"on_each_member's_sign": {"agree": 0, "disagree": 0, "too_close_to_tell": 2}, "on_each_pair's_order": {"agree": 1, "disagree": 0}, "mean_difference": 0.215, "mean_absolute_difference_as_percent_of_the_mean_size": null, "mean_absolute_difference_in_changes_between_members_as_percent_of_their_mean_size": 1.7}}}]}